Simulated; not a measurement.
{"material": "P4/mmm NbIr(100) on P-4m2 Ga₂AsP(100) [zincblende (110)]", "family": "metals on semiconductors and insulators", "design": {"substrate": "Ga2AsP", "film": "NbIr", "fit": 1}, "method": "One abrupt interface between two stoichiometric slabs in vacuum, at 0 K, with the film strained to the substrate. Indices are on the axes of each space group's standard setting. Each crystal was relaxed beforehand in r²SCAN+rVV10 in VASP. The learned potential PET-MAD ranked its faces and endings, and with D3 chose the arrangement, and but for magnetic metals and some other magnets set the film's thinning and inner displacements and each slab's far face, which DFT holds as they are. r²SCAN+rVV10 in our DFT code (PAW, 480 eV, dipole correction) relaxed up to 6 Å on each side of the interface, and the same atoms of each slab alone, for up to three pairs of endings. The values are those of the pair with the highest work of separation less the cost of its two cuts, which is the potential's less what the bare slabs gain in DFT. Band edges are those of the unstrained bulk crystals in HSE06, plus any spin–orbit shift from r²SCAN in VASP, lined up by the atoms' potentials in each slab's middle, and followed to the interface along any field there.", "check_against_measurements": {"summary": "The barriers were compared with published measurements on 249 pairs, whatever face was measured and with a pair's two barriers related by its measured gap, and were 0.45 eV off for electrons and 0.53 for holes (root mean square), with the largest misses on wide gaps. Their differences between two substrates under one metal beat predicting none, though for electrons only narrowly without the gaps of over 5 eV, but those between two metals on one substrate didn't: they were 0.44 eV off against 0.38, though 70% of those measured at 0.2 eV or more had the right sign. The works were compared with those of 62 pairs, mostly from liquid drops on ceramics or glass and then raised by 28% (the median by which the solid metals' calculated surface energies exceed their liquids' measured surface tensions), and were 0.76 J/m² too high on average, most of all on nitrides, SiC and diamond, and their differences were worse than predicting none (1.04 against 0.54 J/m²). The dipole is unchecked. Where two metals' barriers were calculated to differ by 0.65 eV or more, the measured difference was typically a third of that, so a ranking of metals is the calculation's, and may not hold in real contacts. The 25 electron barriers that were calculated at 0.6 eV or less, with 1.5 eV or more for holes, were 0.5 eV too low on average. About a fifth of the library was added after this comparison: most of its magnets, ordered alloys and semimetals, every crystal of over 24 atoms, and those with Pr, Nd or a noble gas. Eleven electron barriers with those metals, seven of them Cr's, were then 0.77 eV off, or 0.43 without Cr on BN, which was 2.2 eV too low. Three more were stopped unfinished.", "properties": {"electron barrier": {"bar": "missed, with an error in a change of substrate of 0.63 eV, against a bar of 0.40 and 1.31 for predicting no change", "least_change_taken_as_resolved": "0.65 eV"}, "hole barrier": {"bar": "missed, with an error in a change of substrate of 0.80 eV, against a bar of 0.40 and 1.71 for predicting no change", "least_change_taken_as_resolved": "0.8 eV"}}, "failed": {"a barrier's change between two metals on one substrate": "an error of 0.44 eV, against a bar of 0.40 and 0.38 for predicting no change", "work of separation": "an error in a change of 1.04 J/m², against a bar of 0.45 and 0.54 for predicting no change"}}, "known_limit": "Against measurements of liquid metals on crystals with a gap, this method's works of separation did worse than predicting no change. They are those of ideal, clean faces, and can be many times the measured ones, above all on diamond, SiC and nitrides.", "warnings": ["Under this face, Ga₂AsP's ordered cell has planes with unlike shares of As and P, where a random alloy's are alike. So its bare levels and the values belong to this ordering and ending, and needn't be the alloy's.", "Ga₂AsP is a small ordered cell, which stands for a crystal whose mixed atoms are usually disordered. Its gap and band edges may differ from a random one's by a few tenths of an eV.", "Nothing tests how far the two crystals would react in time, or whether this interface could be grown. Other faces, endings or oxygen contents can give very different values."], "caution": "Some of these results are doubtful; see the notes after them.", "substrate": {"formula": "Ga2AsP", "space_group": "P-4m2", "lattice_lengths_A": [3.912, 3.912, 5.561], "face": "(100)", "cells_in_the_ending": 1, "outer_planes_before_relaxing": "GaP, GaAs at 2.0 Å", "on_the_relaxed_bare_face": "each element's outermost atom lies at a depth of 0.0 Å for P, 0.5 Å for Ga and 2.1 Å for As", "hse06_gap_eV": 1.76, "r2scan_rvv10_gap_without_spin_orbit_coupling_eV": 1.45, "spin_orbit_coupling_included": true, "bare_ionisation_energy_eV": 5.4, "bare_electron_affinity_eV": 3.64}, "film": {"formula": "NbIr", "space_group": "P4/mmm", "lattice_lengths_A": [2.853, 2.853, 3.857], "face": "(100)", "cells_in_the_ending": 1, "outer_planes_before_relaxing": "Ir, Nb at 1.4 Å, Ir at 2.9 Å", "on_the_relaxed_bare_face": "each element's outermost atom lies at a depth of 0.0 Å for Ir and 1.2 Å for Nb", "note": "The lattice lengths are the unstrained crystal's, and the bare levels the strained film's.", "bare_work_function_eV": 4.56}, "fit": "2 cells of NbIr(100) on 1 of Ga₂AsP(100), with [001] along [010], in 21.8 Å² and 44 atoms; the film is strained by +1.4% and −2.5% in the plane and +0.4% along its normal", "values": {"electron_barrier_eV": 1.02, "hole_barrier_eV": 0.74, "work_of_separation_J_per_m2": 3.11, "shortest_distance_across_A": 2.22, "interface_dipole_eV": -0.1}, "standard_errors": {}, "definitions": {"electron_barrier_eV": "The substrate's conduction edge less the Fermi level.", "hole_barrier_eV": "The Fermi level less the substrate's valence edge.", "work_of_separation_J_per_m2": "The energy to part the interface into two relaxed slabs, with the film still strained.", "shortest_distance_across_A": "The shortest distance between an atom of the substrate and one of the film.", "interface_dipole_eV": "How far joining raises the film's levels against the substrate's, from where a common vacuum level puts them."}, "search": ["the learned potential PET-MAD, with D3's dispersion, relaxed 32 placings of 4 pairs of endings, and has a work of separation of 3.40 J/m² for this one", "Ga₂AsP ends, before relaxing and in one cell of its face, in GaP, GaAs at 2.0 Å", "NbIr ends, before relaxing and in one cell of its face, in Ir, Nb at 1.4 Å, Ir at 2.9 Å", "Ga₂AsP's indices are on its ordered cell's axes, and its (100) is the (110) face of its parent zincblende", "NbIr's (100) is (110) on the fcc-like axes that are often used for it"], "other_endings": ["in the same DFT with Ga₂AsP ending in GaAs, GaP at 2.0 Å, which ranks 0.44 J/m² behind: electron barrier 0.97 eV, hole barrier 0.79 eV, dipole −0.03 eV and work of separation 2.67 J/m², with a bare ionisation energy of 5.38 eV for Ga₂AsP and Ir–As nearest across (its joined cell's furthest atom, of Ga, moved 1.06 Å; less sure, for the start of a reaction or of mixing)", "in the same DFT with NbIr ending in Nb, Ir at 1.4 Å, Nb at 2.9 Å, which ranks 0.60 J/m² behind: electron barrier 0.92 eV, hole barrier 0.84 eV, dipole −0.73 eV and work of separation 2.47 J/m², with a bare work function of 3.83 eV for NbIr and Nb–P nearest across (its joined cell's furthest atom, of Ga, moved 0.35 Å)"], "bonding": "shortest distance across 2.22 Å (Ir–P, the film's atom first); contacts within 1.17 times their covalent radii and 0.7 Å of both atoms' shortest: Ir–P 9.2 per nm² at 2.22–2.23 Å, Ir–Ga 18.4 per nm² at 2.66–2.80 Å, Nb–Ga 4.6 per nm² at 2.72 Å", "structure": {"cell_A": [[3.912, 0.0, 0.0], [0.0, 5.561, 0.0], [0.0, 0.0, 50.4]], "symbols": "Ga As Ga P Ga As Ga P Ga As Ga P Ga As Ga P Ga As Ga P Ga As Ga P Nb Ir Nb Ir Nb Ir Nb Ir Nb Ir Nb Ir Nb Ir Nb Ir Nb Ir Nb Ir", "substrate_atoms": 24, "positions_from_the_learned_potential_A": [[1.96, 4.55, 7.78], [0.0, 0.17, 7.04], [0.01, 1.43, 9.16], [1.96, 2.78, 9.31], [1.96, 4.15, 11.26], [0.0, 0.04, 11.2], [0.0, 1.44, 13.19], [1.96, 2.78, 13.19], [1.96, 4.12, 15.15], [0.0, 0.0, 15.15], [0.0, 1.44, 17.1], [1.96, 2.78, 17.1], [1.96, 4.12, 19.06], [0.0, 0.0, 19.06], [0.0, 1.44, 21.01], [1.96, 2.78, 21.01], [1.96, 4.12, 22.97], [0.0, 0.0, 22.97], [3.91, 1.43, 24.95], [1.95, 2.74, 24.87], [1.96, 4.14, 26.73], [3.91, 0.0, 26.93], [0.0, 0.47, 29.35], [1.95, 3.19, 28.88], [0.0, 3.17, 43.36], [1.96, 4.56, 42.14], [0.0, 3.17, 40.61], [1.96, 4.56, 39.19], [0.0, 3.17, 37.77], [1.96, 4.56, 36.34], [0.0, 3.17, 34.87], [1.96, 4.56, 33.45], [0.0, 3.19, 31.93], [1.96, 4.58, 30.62], [0.0, 0.39, 43.36], [1.96, 1.78, 42.14], [0.0, 0.39, 40.61], [1.96, 1.78, 39.19], [0.0, 0.39, 37.77], [1.96, 1.78, 36.34], [0.0, 0.39, 34.92], [1.96, 1.79, 33.43], [0.0, 0.41, 32.07], [1.96, 1.76, 30.58]], "relaxed_positions_A": [[1.96, 4.55, 7.78], [0.0, 0.17, 7.04], [0.01, 1.43, 9.16], [1.96, 2.78, 9.31], [1.96, 4.15, 11.26], [0.0, 0.04, 11.2], [0.0, 1.44, 13.19], [1.96, 2.78, 13.19], [1.96, 4.12, 15.15], [0.0, 0.0, 15.15], [0.0, 1.44, 17.1], [1.96, 2.78, 17.1], [1.96, 4.12, 19.06], [0.0, 0.0, 19.06], [0.0, 1.44, 21.01], [1.96, 2.78, 21.01], [1.96, 4.12, 22.97], [0.0, 0.0, 22.97], [3.91, 1.44, 24.95], [1.96, 2.75, 24.88], [1.96, 4.14, 26.76], [3.91, 0.02, 26.93], [0.0, 0.52, 29.33], [1.95, 3.19, 28.91], [0.0, 3.17, 43.36], [1.95, 4.55, 42.14], [-0.0, 3.16, 40.62], [1.95, 4.55, 39.2], [0.0, 3.16, 37.77], [1.96, 4.56, 36.34], [0.0, 3.17, 34.91], [1.96, 4.56, 33.5], [0.0, 3.18, 31.99], [1.96, 4.58, 30.66], [0.0, 0.39, 43.36], [1.95, 1.77, 42.14], [-0.0, 0.38, 40.62], [1.95, 1.77, 39.2], [0.0, 0.38, 37.77], [1.96, 1.77, 36.34], [0.0, 0.39, 34.94], [1.96, 1.78, 33.49], [0.0, 0.39, 32.05], [1.96, 1.77, 30.63]], "largest_force_eV_per_A": 0.022}, "notes_on_the_results": {"warnings": ["The crystals have begun to react or mix, and the values include that. These atoms have lost at least half of their shortest bonds to their own crystal, and are bonded to the other: 1 Ga of Ga₂AsP (from P to Ir) and 1 P of Ga₂AsP (from Ga to Ir)."]}, "run_times": ["structure search with the learned potential PET-MAD and D3 (44 atoms): 140 s on 16 vCPUs (AMD EPYC).", "r²SCAN+rVV10 potentials and edges of a bulk crystal in our DFT code (4 atoms): 7 s on 16 vCPUs (Intel Xeon).", "HSE06 band edges of a bulk crystal in our DFT code (4 atoms): 6 s on 16 vCPUs (AMD EPYC).", "r²SCAN+rVV10 relaxation of a slab in our DFT code, 7 runs (20 to 44 atoms): 39 to 183 s each on 16 vCPUs (Intel Xeon).", "r²SCAN+rVV10 single point of a slab in our DFT code, 7 runs (20 to 44 atoms): 23 to 104 s each on 16 vCPUs (AMD EPYC, Intel Xeon)."]}